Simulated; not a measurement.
{"series": "Ordered monolayers: R = biphenyl-4-yl; bare Ta(110); 5.21 molecules per nm²", "what_changes": "the head", "about": "These values are gathered from the members' own records, and the series may have further members that aren't given here. A pair of members is compared in the methods that have both. The methods disagree on it if two put it in opposite orders, each by more than any stated margin, and it's otherwise too close to tell if one is within that margin. Signs are counted likewise. A percentage is null where the mean size is within the margin. Agreement between methods doesn't show that they're right.", "quantities": [{"quantity": "the energy of the equation, per molecule, in eV", "methods_and_checks": ["Plane-wave PAW DFT in VASP 6.6.1, at 0 K with no vibrations. rev-vdW-DF2 relaxed the structures, and r²SCAN+rVV10, optB88-vdW and BEEF-vdW are single points on those. These calculations missed our marks against measured monolayers, as their changes of work function are off by 69 to 87%, mostly too negative, and their energies are unchecked. A second, harder search of 55 random layers found a packing over 0.1 eV lower for 3 of them, by up to 0.3 eV (16%). It moved their changes of work function, which depend strongly on the packing, by about 0.14 eV (12%) on average, and by up to 1.6 eV."], "members": [{"member": "R–COOH → RCOO* + ½ H₂", "note": "A carboxylate has bent over, and binds through its carbon too, with two single C–O bonds. Its dipole is unlike the upright form's.", "rev-vdW-DF2": -3.38, "r²SCAN+rVV10": -3.81, "optB88-vdW": -3.67, "BEEF-vdW": -2.38}, {"member": "R–PO(OH)₂ → RPO₃H* + ½ H₂", "note": "A proton has passed between the cell's heads, which hold 0 and 2 acidic H, so the equation gives only their average form.", "rev-vdW-DF2": -3.09, "r²SCAN+rVV10": -3.43, "optB88-vdW": -3.5, "BEEF-vdW": -2.18}, {"member": "R–SH → RS* + ½ H₂", "rev-vdW-DF2": -3.11, "r²SCAN+rVV10": -3.46, "optB88-vdW": -3.3, "BEEF-vdW": -2.35}], "agreement": {"margin": 0.1, "all methods": {"on_each_member's_sign": {"agree": 3, "disagree": 0}, "on_each_pair's_order": {"agree": 1, "disagree": 1, "too_close_to_tell": 1}}, "r²SCAN+rVV10 against rev-vdW-DF2": {"on_each_member's_sign": {"agree": 3, "disagree": 0}, "on_each_pair's_order": {"agree": 2, "disagree": 0, "too_close_to_tell": 1}, "mean_difference": -0.373, "mean_absolute_difference_as_percent_of_the_mean_size": 11.7, "mean_absolute_difference_in_changes_between_members_as_percent_of_their_mean_size": 31.0}, "optB88-vdW against rev-vdW-DF2": {"on_each_member's_sign": {"agree": 3, "disagree": 0}, "on_each_pair's_order": {"agree": 2, "disagree": 0, "too_close_to_tell": 1}, "mean_difference": -0.297, "mean_absolute_difference_as_percent_of_the_mean_size": 9.3, "mean_absolute_difference_in_changes_between_members_as_percent_of_their_mean_size": 75.9}, "BEEF-vdW against rev-vdW-DF2": {"on_each_member's_sign": {"agree": 3, "disagree": 0}, "on_each_pair's_order": {"agree": 1, "disagree": 0, "too_close_to_tell": 2}, "mean_difference": 0.89, "mean_absolute_difference_as_percent_of_the_mean_size": 27.9, "mean_absolute_difference_in_changes_between_members_as_percent_of_their_mean_size": 82.8}}}, {"quantity": "the change of work function, in eV", "methods_and_checks": ["Plane-wave PAW DFT in VASP 6.6.1, at 0 K with no vibrations. rev-vdW-DF2 relaxed the structures, and r²SCAN+rVV10, optB88-vdW and BEEF-vdW are single points on those. These calculations missed our marks against measured monolayers, as their changes of work function are off by 69 to 87%, mostly too negative, and their energies are unchecked. A second, harder search of 55 random layers found a packing over 0.1 eV lower for 3 of them, by up to 0.3 eV (16%). It moved their changes of work function, which depend strongly on the packing, by about 0.14 eV (12%) on average, and by up to 1.6 eV."], "members": [{"member": "R–COOH → RCOO* + ½ H₂", "note": "A carboxylate has bent over, and binds through its carbon too, with two single C–O bonds. Its dipole is unlike the upright form's.", "rev-vdW-DF2": -1.54, "r²SCAN+rVV10": -1.67, "optB88-vdW": -1.47, "BEEF-vdW": -1.43}, {"member": "R–PO(OH)₂ → RPO₃H* + ½ H₂", "note": "A proton has passed between the cell's heads, which hold 0 and 2 acidic H, so the equation gives only their average form.", "rev-vdW-DF2": -2.77, "r²SCAN+rVV10": -3.01, "optB88-vdW": -2.74, "BEEF-vdW": -2.72}, {"member": "R–SH → RS* + ½ H₂", "rev-vdW-DF2": -2.11, "r²SCAN+rVV10": -2.3, "optB88-vdW": -2.07, "BEEF-vdW": -2.04}], "agreement": {"margin": 0.3, "all methods": {"on_each_member's_sign": {"agree": 3, "disagree": 0}, "on_each_pair's_order": {"agree": 3, "disagree": 0}}, "r²SCAN+rVV10 against rev-vdW-DF2": {"on_each_member's_sign": {"agree": 3, "disagree": 0}, "on_each_pair's_order": {"agree": 3, "disagree": 0}, "mean_difference": -0.187, "mean_absolute_difference_as_percent_of_the_mean_size": 8.7, "mean_absolute_difference_in_changes_between_members_as_percent_of_their_mean_size": 8.9}, "optB88-vdW against rev-vdW-DF2": {"on_each_member's_sign": {"agree": 3, "disagree": 0}, "on_each_pair's_order": {"agree": 3, "disagree": 0}, "mean_difference": 0.0467, "mean_absolute_difference_as_percent_of_the_mean_size": 2.2, "mean_absolute_difference_in_changes_between_members_as_percent_of_their_mean_size": 3.3}, "BEEF-vdW against rev-vdW-DF2": {"on_each_member's_sign": {"agree": 3, "disagree": 0}, "on_each_pair's_order": {"agree": 3, "disagree": 0}, "mean_difference": 0.0767, "mean_absolute_difference_as_percent_of_the_mean_size": 3.6, "mean_absolute_difference_in_changes_between_members_as_percent_of_their_mean_size": 4.9}}}]}